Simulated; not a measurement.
{"formula": "Cs2NbAt2Br4", "space_group": "I4/mmm", "property": "Bader charges", "method": {"name": "r²SCAN+rVV10, with Bader's analysis of the density", "program": "our DFT code", "known_error": "In our tests on over 100 crystals, our DFT code's and VASP's mean charges of an element differed by 0.01 e in the median, and by about 0.3 e at most, in perchlorates, where our DFT code's match a calculation with all the electrons."}, "notes": ["A Bader charge is not an oxidation state: in a salt it's usually smaller, and in an alloy it also counts how the atoms share the space.", "Our own script averages the atoms' charges, and gives any maximum of the density on a bond between two like atoms of a non-metal or metalloid to those atoms.", "The values leave out spin–orbit coupling.", "The remaining notes are on the crystal's structure and ground state.", "Nearly all the compounds of At from which the hull is built are copies of like elements' compounds, so a missing competing phase is likelier than usual.", "Spin–orbit coupling, left out unless a result names it, is strong in At. In our r²SCAN tests it raised four astatides' formation energies by 0.2 eV per At atom, lowered KAtF₄'s by as much, and narrowed the astatides' gaps by up to 0.9 eV.", "Without a U, the gap in r²SCAN+rVV10 of a compound with moments on an open d shell can be several times too narrow.", "r²SCAN+rVV10 can choose the wrong magnetic order, or give one to a crystal that really has none."], "caution": "The crystal's structure or ground state is in some doubt; see the notes after the results.", "values": {"mean_charges_e": {"Cs": 0.84, "Nb": 1.82, "At": -0.48, "Br": -0.63}, "mean_basin_volumes_Å3": {"Cs": 38.7, "Nb": 14.3, "At": 49.8, "Br": 38.2}}, "structure": {"cell": {"a": 7.938, "c": 10.927}, "sites": [["Cs", "4d", 0, 0.5, 0.25], ["Nb", "2a", 0, 0, 0], ["At", "4e", 0, 0, 0.267], ["Br", "8h", 0.2296, 0.2296, 0]], "relaxed_in": "r²SCAN+rVV10", "starting_structure": "a guess, made by putting other elements into another crystal's structure, with its cell estimated from like compounds, by learned potentials and a fit to DFT's volumes"}, "ground_state": {"method": "r²SCAN+rVV10", "program": "our DFT code", "energy_above_hull_meV_per_atom": 11, "magnetic_order": "ferromagnetic", "kind_of_order_is_decided_in_this_method": false}, "notes_on_the_results": {"notes": ["The remaining notes are on the crystal's structure and ground state.", "One compound that might be among its lowest competing phases, Nb₁₂At₂₁Br (structure by analogy, space group Pcc2, with 68 atoms in its primitive cell), went uncalculated, so the energy above the hull may be too low.", "The magnetic order is undecided, since the lowest states are too close to rank with confidence.", "A distortion to a lower symmetry shifts atoms by up to 0.01 Å, which is averaged out in the structure that is given."]}, "run_times": {"this_property": ["Our DFT code, r²SCAN+rVV10 single point with Bader charges (9 atoms, 300 k-points, spin-polarised): 7.0 min on 4 vCPUs (Intel Xeon)."]}}